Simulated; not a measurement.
{"series": "The 180° wall on (010), with the tetragonal pattern reversed and the polar layers in register, which is locally Pbca, moving so that the threefold oxygens pass through the cations' plane, into the next tetrahedron along c, in Hf₀.₅Zr₀.₅O₂ (ordered, in planes that alternate along c), with Zr in place of Hf, neutral, at (0, 0, 0) of the non-polar parent's cell", "what_changes": "the biaxial strain", "about": "These values are gathered from the members' own records, and the series may have further members that aren't given here. A pair of members is compared in the methods that have both. The methods disagree on it if two put it in opposite orders, each by more than any stated margin, and it's otherwise too close to tell if one is within that margin. Signs are counted likewise. A percentage is null where the mean size is within the margin. Agreement between methods doesn't show that they're right.", "quantities": [{"quantity": "the defect's binding energy to the wall, in eV", "methods_and_checks": ["Plane-wave PAW DFT at 0 K in the DFT code. The structures are r²SCAN+rVV10's, and the other methods are single points on those, scaled to their own lattices. No measured binding energy was found. In cells of 1.5 to 2.25 times the area, those of 54 cases in wurtzites changed on average by 7% of their mean size (one more took another form), three in PbTiO₃ by 27% and nine in HfO₂ by 23%."], "members": [{"member": "0%", "LDA": 0.0}, {"member": "+1%"}]}, {"quantity": "the barrier of the step through the defect, as the mean of its two directions, less the clean wall's, in eV", "methods_and_checks": ["Plane-wave PAW DFT at 0 K in the DFT code. The structures are r²SCAN+rVV10's, and the other methods are single points on those, scaled to their own lattices. These barriers are for a periodic cell, and none has been checked against a measurement. In AlN eight defects' effects on one changed by 100% of their mean size, on average, in a cell of twice the area."], "members": [{"member": "0%", "r²SCAN": 0.004}, {"member": "+1%", "r²SCAN": 0.003}]}, {"quantity": "the highest climb to pass the defect, in the harder direction, less the clean wall's barrier, in eV", "methods_and_checks": ["Plane-wave PAW DFT at 0 K in the DFT code. The structures are r²SCAN+rVV10's, and the other methods are single points on those, scaled to their own lattices. These barriers are for a periodic cell, and none has been checked against a measurement. In AlN eight defects' effects on one changed by 100% of their mean size, on average, in a cell of twice the area."], "members": [{"member": "0%", "r²SCAN+rVV10": 0.008, "r²SCAN": 0.008, "PBEsol": 0.007, "LDA": 0.008, "HSE06": 0.005}, {"member": "+1%", "r²SCAN+rVV10": 0.007, "r²SCAN": 0.006, "PBEsol": 0.006, "LDA": 0.007, "HSE06": 0.005}], "agreement": {"margin": 0.02, "all methods": {"on_each_member's_sign": {"agree": 0, "disagree": 0, "too_close_to_tell": 2}, "on_each_pair's_order": {"agree": 0, "disagree": 0, "too_close_to_tell": 1}}, "r²SCAN against r²SCAN+rVV10": {"on_each_member's_sign": {"agree": 0, "disagree": 0, "too_close_to_tell": 2}, "on_each_pair's_order": {"agree": 0, "disagree": 0, "too_close_to_tell": 1}, "mean_difference": -0.0005, "mean_absolute_difference_as_percent_of_the_mean_size": null, "mean_absolute_difference_in_changes_between_members_as_percent_of_their_mean_size": null}, "PBEsol against r²SCAN+rVV10": {"on_each_member's_sign": {"agree": 0, "disagree": 0, "too_close_to_tell": 2}, "on_each_pair's_order": {"agree": 0, "disagree": 0, "too_close_to_tell": 1}, "mean_absolute_difference_as_percent_of_the_mean_size": null, "mean_absolute_difference_in_changes_between_members_as_percent_of_their_mean_size": null}, "LDA against r²SCAN+rVV10": {"on_each_member's_sign": {"agree": 0, "disagree": 0, "too_close_to_tell": 2}, "on_each_pair's_order": {"agree": 0, "disagree": 0, "too_close_to_tell": 1}, "mean_difference": 0.0, "mean_absolute_difference_as_percent_of_the_mean_size": null, "mean_absolute_difference_in_changes_between_members_as_percent_of_their_mean_size": null}, "HSE06 against r²SCAN+rVV10": {"on_each_member's_sign": {"agree": 0, "disagree": 0, "too_close_to_tell": 2}, "on_each_pair's_order": {"agree": 0, "disagree": 0, "too_close_to_tell": 1}, "mean_difference": -0.0025, "mean_absolute_difference_as_percent_of_the_mean_size": null, "mean_absolute_difference_in_changes_between_members_as_percent_of_their_mean_size": null}}}]}